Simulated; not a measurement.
{"reaction": "Ni(CH2CHCH2)Cp + SiH2Cl2 → NiHCp + SiHCl2CH2CHCH2", "what": "Exchange of ligands in the gas: CH2CHCH2 on Ni changes places with H on the Si of SiH2Cl2.", "abbreviations": {"Cp": "cyclopentadienyl, C5H5", "CH2CHCH2": "allyl"}, "about": "One reaction of two uncharged molecules in the gas. The first is a precursor for atomic layer or chemical vapour deposition, a fragment of one or the product of its earlier exchanges, and the other a co-reactant, etchant, by-product or radical that it may meet. Such reactions run where doses overlap, and are only analogues of those on a surface. The reaction was listed by rule, so the same pair may react faster in another way, and its molecules may never have been made. Each is taken as a monomer, though some, such as BH3 and many of Al's, dimerise. Formulas show which atoms are joined, and no multiple bonds.", "method": {"program": "PySCF 2.15.1, in Gaussian basis sets with density fitting. Elements beyond Kr have scalar-relativistic core potentials, and lighter ones no relativity.", "search": "The learned potential OrbMol-v2 searched each molecule's shapes, conformers and spins. It sought the path from random guesses with the bonds half made, and by drawing the free molecules together, and followed each saddle down on both sides. Isomers of one complex are taken to interconvert freely.", "structures": "The lowest few forms of each molecule and the lowest path's saddles were relaxed in ωB97X-D3(BJ), in def2-TZVP with def2-SVP on C and H. So were that path's intermediates, and the reactants' complex and the deepest one where the potential binds them by over 34 kJ/mol, in one whole spin. That functional also gave the harmonic vibrations (by finite differences), the dipoles, the Mayer bond orders and the Hirshfeld charges, whose free atoms are spherical, spin-restricted Hartree–Fock ones.", "energies": "Single points on those structures in def2-TZVPD, with no counterpoise correction. ωB97M-V is the main method, and each molecule has the spin that is lowest in it. Open shells are unrestricted, and so is a singlet saddle, pair's complex or molecule with a partly filled d shell, where ωB97X-D3(BJ) finds that lower. Those states were tested for stability only in that functional, from which the others start. The d⁰ molecules of Cr, Ru and Os were tested too, unless a doubt says otherwise, but are taken as open shells only where all four functionals prefer that by 8 kJ/mol or more, since exact exchange favours it. Other singlet molecules are restricted and untested. r²SCAN has no exact exchange, and usually puts barriers too low. Spin–orbit coupling is left out, but for the levels of free O, OH and halogen atoms, which are from separate first-order PBE0 runs in our DFT code.", "CCSD(T)": "On restricted Hartree–Fock orbitals with a frozen core, in def2-TZVPP, plus MP2's change on going to def2-QZVPP. It isn't extrapolated to a complete basis. Transition metals' outer s and p shells, and the d shells of Ga to Br and In to I, are correlated in these valence bases with no counterpoise correction, which overbinds their saddles and complexes (by up to 26 kJ/mol, or 39%, in a few tests in MP2).", "thermal_terms": "Ideal gases at 1 bar, of rigid rotors with unscaled harmonic vibrations, each in one conformer. The entropy of modes under about 100 cm⁻¹ is damped by Grimme's formula. All the methods share these terms.", "rates": "Transition-state theory from the free reactants over each saddle, with Eckart's tunnelling. That is in series with their meeting, as hard spheres 5 Å across, and with the products' parting, by detailed balance with such a meeting (or for a single product, with its falling apart at kT/h). They're forward rates, in the limit of high pressure, with any complex in a steady state. An error of 10 kJ/mol changes one eightfold at 300 °C. The shared entropies' error can be tenfold too, and isn't in the spread."}, "known_errors": ["Against measurements on small molecules, ωB97M-V missed three of our five marks. Its reaction enthalpies are off by 7 kJ/mol on average (8%) in 27 cases with no transition metal, which passed, and by 20 (24%) in 14 with one, which missed. Its 16 rates of abstraction are off threefold on average, which passed. Its 12 other rates are off twentyfold, and their changes between like cases by 106%, which missed. The worst are its only two of transition metals: Ti(NMe2)4 with NH3 is ten million times too slow, for no known reason, and Fe(CO)4 with H2, which changes spin, 20,000 times too fast. Its 20 activation energies are off by 7 kJ/mol (42%), which missed. In that order CCSD(T), which lacks that Ti case, is off by 6%, 16%, elevenfold, eightfold and 21%. Four more cases have no calculated rate. Nearly all the rates are of silanes and germanes, and none is of Mo, W, Ru, Rh or Ir, nor of an exchange between centres, a silylation, an addition to an oxo or a transfer of O.", "In 47 random cases with a rate, most of them small, a separate search from other random starts gave one over ten times higher in 1 (2%), by 300,000 times, and over ten times lower in 2.", "DFT refines only the potential's lowest saddle for a stage, unless that fails. "], "molecules": {"Ni(CH2CHCH2)Cp": {"spin": "singlet", "reacting_bonds": ["Ni–C 1.94 Å, order 0.55; summed over that group's 3 donor atoms, 1.96"], "charges_e": ["Ni +0.10"], "dipole_D": 0.98, "symmetry_number": 1}, "SiH2Cl2": {"spin": "singlet", "reacting_bonds": ["Si–H 1.47 Å, order 0.94"], "charges_e": ["Si +0.35"], "dipole_D": 1.23, "symmetry_number": 2}, "NiHCp": {"spin": "triplet", "other_spins_over_it_kJ_mol": {"singlet, as one determinant that mixes spins (⟨S²⟩ is 0.81 in ωB97M-V), so the pure spin's gap can be twice this": {"ωB97M-V": 37.1, "PW6B95-D3(BJ)": 34.8, "PBE0-D3(BJ)": 36.5, "r²SCAN-D4": 28.4}}, "reacting_bonds": ["Ni–H 1.54 Å, order 0.97"], "charges_e": ["Ni +0.21"], "dipole_D": 1.99, "symmetry_number": 1}, "SiHCl2CH2CHCH2": {"spin": "singlet", "reacting_bonds": ["Si–C 1.86 Å, order 1.08"], "charges_e": ["Si +0.36"], "dipole_D": 1.85, "symmetry_number": 1}}, "reaction_enthalpy_at_298_K_kJ_mol": {"ωB97M-V": 74.1, "PW6B95-D3(BJ)": 81.4, "PBE0-D3(BJ)": 75.0, "r²SCAN-D4": 121.6, "CCSD(T)": 147.9, "range": "73.8 kJ/mol, 74% of their mean size", "signs": "agree"}, "of_which_zero_point_kJ_mol": -8.1, "reaction_entropy_at_298_K_J_mol_K": 49.1, "ωB97M-V_reaction_free_energy_at_1_bar_kJ_mol": {"100 °C": 56.1, "200 °C": 51.8, "300 °C": 47.5, "400 °C": 43.3}, "paths": [{"whole_spin": "singlet", "tries": 184, "path": "The lowest found. A lower one may exist.", "stages": [{"saddle_between": "the reactants' complex and the products' complex, by descents on the potential, whose saddle is like this one", "imaginary_mode_cm-1": "111i", "enthalpy_over_the_free_reactants_at_298_K_kJ_mol": {"ωB97M-V": 75.6, "PW6B95-D3(BJ)": 78.8, "PBE0-D3(BJ)": 71.9, "r²SCAN-D4": 83.6, "range": "11.7 kJ/mol, 15% of their mean size", "signs": "agree"}, "of_which_zero_point_kJ_mol": 0.8, "entropy_at_298_K_J_mol_K": -176.9, "parting": ["Ni–C 2.09 Å, order 0.38; summed over that group's 3 donor atoms, 0.41", "Si–H 2.06 Å, order 0.24"], "forming": ["Ni–H 1.45 Å, order 0.69", "Si–C 2.01 Å, order 0.73"], "other_bonds_between_the_two": ["Ni–Si 2.31 Å, order 0.48"], "charge_on_the_first_reactants_atoms_e": 0.13, "structure_Å": "Ni 0.00 0.00 0.00; C 0.32 -1.19 -1.68; H 0.56 -2.26 -1.79; H -0.70 -1.26 -1.21; C 0.22 -0.53 -3.03; H 1.12 -0.56 -3.65; C -0.89 0.05 -3.50; H -1.81 0.11 -2.92; H -0.91 0.50 -4.50; C -1.79 1.28 -0.10; H -2.70 1.07 -0.66; C -1.52 0.91 1.22; H -2.18 0.36 1.89; C -0.16 1.33 1.52; H 0.34 1.19 2.48; C 0.34 2.07 0.41; H 1.32 2.54 0.34; C -0.62 1.95 -0.62; H -0.52 2.33 -1.64; Cl 2.33 -2.87 0.20; Si 1.99 -1.00 -0.60; H 2.69 -0.01 0.23; H 0.56 -1.02 0.88; Cl 3.30 -0.95 -2.23"}], "lowest_complexes_found": [{"what": "the products' complex", "enthalpy_over_the_free_reactants_at_298_K_kJ_mol": {"ωB97M-V": -38.7, "PW6B95-D3(BJ)": -28.4, "PBE0-D3(BJ)": -41.5, "r²SCAN-D4": -45.0, "range": "16.6 kJ/mol, 43% of their mean size", "signs": "agree"}, "entropy_at_298_K_J_mol_K": -176.1, "parting": ["Ni–C 1.98 Å, order 0.65; summed over that group's 3 donor atoms, 1.26", "Si–H 3.21 Å, order 0.00"], "forming": ["Ni–H 1.44 Å, order 0.90", "Si–C 1.86 Å, order 1.08"], "charge_on_the_first_reactants_atoms_e": 0.03}]}, {"whole_spin": "triplet", "tries": 212, "path": "The lowest found. A lower one may exist.", "stages": [{"saddle_between": "the reactants' complex and the products' complex, by descents on the potential, whose saddle is like this one", "imaginary_mode_cm-1": "34i", "enthalpy_over_the_free_reactants_at_298_K_kJ_mol": {"ωB97M-V": 71.8, "PW6B95-D3(BJ)": 65.4, "PBE0-D3(BJ)": 57.3, "r²SCAN-D4": 84.1, "range": "26.8 kJ/mol, 38% of their mean size", "signs": "agree"}, "of_which_zero_point_kJ_mol": 4.1, "entropy_at_298_K_J_mol_K": -179.3, "parting": ["Ni–C 2.13 Å, order 0.37; summed over that group's 3 donor atoms, 1.03", "Si–H 1.69 Å, order 0.48"], "forming": ["Ni–H 1.62 Å, order 0.47", "Si–C 2.08 Å, order 0.70"], "other_bonds_between_the_two": ["Ni–Si 2.48 Å, order 0.36"], "charge_on_the_first_reactants_atoms_e": 0.27, "spin_on_them": 1.88, "structure_Å": "Ni 0.00 0.00 0.00; C -2.37 -0.29 0.16; H -2.35 -1.33 0.51; H -2.97 -0.08 -0.73; C -1.81 0.72 0.87; H -1.94 1.75 0.52; C -0.91 0.49 2.03; H -1.46 0.00 2.85; H -0.46 1.41 2.43; C 1.78 -0.23 -1.27; H 2.33 -1.16 -1.29; C 0.67 0.11 -2.09; H 0.25 -0.50 -2.89; C 0.21 1.41 -1.70; H -0.63 1.94 -2.14; C 1.01 1.85 -0.62; H 0.91 2.79 -0.08; C 1.98 0.83 -0.34; H 2.74 0.86 0.44; Cl 2.25 -1.97 1.71; Si 0.38 -1.13 2.17; H -0.51 -2.21 2.65; H -0.02 -1.52 0.57; Cl 1.07 -0.28 4.00"}]}], "rates": {"whole_spin": "triplet", "°C": [100, 200, 300, 400], "log10_rate_constant_cm3_per_molecule_and_s": {"ωB97M-V": [-25.9, -23.6, -22.0, -20.9], "PW6B95-D3(BJ)": [-25.0, -22.8, -21.4, -20.4], "PBE0-D3(BJ)": [-23.8, -22.0, -20.7, -19.8], "r²SCAN-D4": [-27.6, -24.9, -23.1, -21.9], "range": [3.8, 2.9, 2.4, 2.1]}, "ωB97M-V_log10_chance_per_collision": [-16.3, -14.1, -12.6, -11.5], "ωB97M-V_limited_at_300_°C_by": "a saddle", "ωB97M-V_tunnelling_factor_at_the_highest_saddle": [1.0, 1.0, 1.0, 1.0]}, "doubts": ["Some of these results are doubtful; see the notes after them."], "notes_on_the_results": {"doubts": ["CCSD(T) is unsure for Ni(CH2CHCH2)Cp, whose T1 diagnostic is 0.048.", "CCSD(T) is unsure for NiHCp, whose T1 diagnostic is 0.051.", "On the potential the singlet saddle's descent towards the reactants stops in a strained form, about 36 kJ/mol over them. The way between the two wasn't sought, so the barrier may be higher.", "The rate is the triplet path's, which the reactants in their lowest spins can reach only by a change of spin. That crossing wasn't calculated, and can make it far slower."]}, "run_times": ["search over shapes, conformers and spins, with the learned potential OrbMol-v2, 4 runs (5 to 19 atoms): 13 to 191 s each on 4 vCPUs (AMD EPYC, Intel Xeon).", "ωB97X-D3(BJ) relaxations and vibrations, and single points in four functionals, in PySCF, 3 runs (12 to 19 atoms): 404 to 1,217 s each on 8 vCPUs (AMD EPYC, Intel Xeon).", "ωB97X-D3(BJ) relaxations and vibrations, and single points in four functionals, in PySCF (5 atoms): 66 s on 4 vCPUs (AMD EPYC).", "search for a reaction's path, with the learned potential OrbMol-v2, 4 runs (24 atoms): 1,192 to 1,500 s each on 16 vCPUs (AMD EPYC).", "ωB97X-D3(BJ) saddle search and vibrations, and single points in four functionals, in PySCF, 2 runs (24 atoms): 2,213 to 5,154 s each on 16 vCPUs (AMD EPYC).", "ωB97X-D3(BJ) relaxation of a complex, its vibrations, and single points in four functionals, in PySCF (24 atoms): 1,825 s on 16 vCPUs (AMD EPYC).", "CCSD(T) in a triple-zeta basis, and MP2 in that and a quadruple-zeta one, in PySCF (19 atoms): 6,221 s on 32 vCPUs (AMD EPYC).", "CCSD(T) in a triple-zeta basis, and MP2 in that and a quadruple-zeta one, in PySCF (5 atoms): 63 s on 4 vCPUs (AMD EPYC).", "CCSD(T) in a triple-zeta basis, and MP2 in that and a quadruple-zeta one, in PySCF, 2 runs (12 atoms): 608 to 10,033 s each on 16 vCPUs (AMD EPYC)."]}